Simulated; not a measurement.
{"material": "Pca2₁ Bi₂MoO₆(110) on I4/mcm KN₃(112)", "family": "junctions of semiconductors and insulators", "design": {"substrate": "KN3", "film": "Bi2MoO6", "fit": 1}, "method": "One abrupt interface between two stoichiometric slabs in vacuum, at 0 K, with the film strained to the substrate. Indices are on the axes of each space group's standard setting. Each crystal was relaxed beforehand in r²SCAN+rVV10 in VASP. The learned potential PET-MAD ranked its faces and endings, and with D3 chose the arrangement, and but for magnetic metals and some other magnets set the film's thinning and inner displacements and each slab's far face, which DFT holds as they are. r²SCAN+rVV10 in our DFT code (PAW, 480 eV, dipole correction) relaxed up to 6 Å on each side of the interface, and the same atoms of each slab alone, for up to three pairs of endings. The values are those of the pair with the highest work of separation less the cost of its two cuts, which is the potential's less what the bare slabs gain in DFT. Band edges are those of the unstrained bulk crystals in HSE06, plus any spin–orbit shift from r²SCAN in VASP, lined up by the atoms' potentials in each slab's middle, and followed to the interface along any field there.", "check_against_measurements": {"summary": "The valence offsets were compared with published measurements on 103 pairs, whatever face was measured, and the conduction offsets on 40, many of them derived from measured gaps. They were 0.91 and 0.93 eV off (root mean square). Half of the valence offsets were within 0.38 eV, but 19 missed by over 1 eV, and the worst by 3.9 eV. Sorted afterwards, those with a face that is said to be made neutral by a partly filled plane, or with a warning of a field, did no better than predicting no change, and those with a gap of over 6 eV were about 1.2 eV off. The work and the dipole are unchecked. About a fifth of the library was added after this comparison: most of its magnets, ordered alloys and semimetals, every crystal of over 24 atoms, and those with Pr, Nd or a noble gas.", "properties": {"valence offset": {"bar": "missed, with a mean error in a change of 0.92 eV, against a bar of 0.35 and 1.76 for predicting no change", "least_change_taken_as_resolved": "0.95 eV"}, "conduction offset": {"bar": "missed, with a mean error in a change of 0.70 eV, against a bar of 0.35 and 1.42 for predicting no change", "least_change_taken_as_resolved": "0.95 eV"}}}, "warnings": ["Only those faces of Bi₂MoO₆ that have small cells were tried, so it may have one of lower energy.", "Nothing tests how far the two crystals would react in time, or whether this interface could be grown. Other faces, endings or oxygen contents can give very different values."], "caution": "Some of these results are doubtful; see the notes after them.", "substrate": {"formula": "KN3", "space_group": "I4/mcm", "lattice_lengths_A": [6.058, 6.058, 6.907], "face": "(112)", "cells_in_the_ending": 1, "outer_planes_before_relaxing": "N, K₂N₄ at 0.7 Å, N at 1.5 Å, N at 2.7 Å", "on_the_relaxed_bare_face": "each element's outermost atom lies at a depth of 0.0 Å for N and 0.6 Å for K", "hse06_gap_eV": 5.52, "r2scan_rvv10_gap_without_spin_orbit_coupling_eV": 4.62, "spin_orbit_coupling_included": false, "bare_ionisation_energy_eV": 5.5, "bare_electron_affinity_eV": -0.02}, "film": {"formula": "Bi2MoO6", "space_group": "Pca2_1", "lattice_lengths_A": [5.474, 16.184, 5.473], "face": "(110)", "cells_in_the_ending": 1, "outer_planes_before_relaxing": "O₂, Bi₂O at 0.7 Å, Mo₂O₅ at 1.6 Å, O at 1.9 Å (the cut goes through a plane of Bi₂O₃, and leaves it partly filled, with O₂)", "on_the_relaxed_bare_face": "each element's outermost atom lies at a depth of 0.0 Å for O, 0.7 Å for Bi and 1.2 Å for Mo", "note": "The lattice lengths are the unstrained crystal's, and the bare levels the strained film's.", "hse06_gap_eV": 3.05, "r2scan_rvv10_gap_without_spin_orbit_coupling_eV": 2.25, "spin_orbit_coupling_included": true, "bare_ionisation_energy_eV": 7.17, "bare_electron_affinity_eV": 4.12}, "fit": "1 cell of Bi₂MoO₆(110) on 2 of KN₃(112), with [001] along [11-1], in 94.3 Å² and 256 atoms; the film is strained by +0.5% and +0.3% in the plane and +0.2% along its normal", "values": {"valence_offset_eV": -1.02, "conduction_offset_eV": -3.5, "work_of_separation_J_per_m2": 0.53, "shortest_distance_across_A": 2.37, "interface_dipole_eV": 0.64, "alignment": "staggered (type II), with the lower conduction edge in Bi₂MoO₆ and the higher valence edge in KN₃"}, "standard_errors": {"work_of_separation_J_per_m2": 0.01, "valence_offset_eV": 0.08, "conduction_offset_eV": 0.08, "interface_dipole_eV": 0.18}, "definitions": {"valence_offset_eV": "The film's valence edge less the substrate's.", "conduction_offset_eV": "The film's conduction edge less the substrate's.", "work_of_separation_J_per_m2": "The energy to part the interface into two relaxed slabs, with the film still strained.", "shortest_distance_across_A": "The shortest distance between an atom of the substrate and one of the film.", "interface_dipole_eV": "How far joining raises the film's levels against the substrate's, from where a common vacuum level puts them.", "standard_errors": "Rough allowances for tied endings, a field in a slab, charge in r²SCAN's bands or a semimetal's gap on the k-mesh. They aren't statistical, and leave out the method's own error."}, "search": ["the learned potential PET-MAD, with D3's dispersion, relaxed 32 placings of 2 pairs of endings, and has a work of separation of 0.57 J/m² for this one", "KN₃ ends, before relaxing and in one cell of its face, in N, K₂N₄ at 0.7 Å, N at 1.5 Å, N at 2.7 Å", "Bi₂MoO₆ ends, before relaxing and in one cell of its face, in O₂, Bi₂O at 0.7 Å, Mo₂O₅ at 1.6 Å, O at 1.9 Å (the cut goes through a plane of Bi₂O₃, and leaves it partly filled, with O₂)"], "other_endings": ["in the same DFT with Bi₂MoO₆ ending in Bi₂O₃, O₃ at 0.9 Å, Mo₂O₃ at 1.1 Å, Bi₂O₂ at 2.0 Å, which ranks 0.01 J/m² behind: valence offset −1.19 eV, conduction offset −3.66 eV, dipole +0.29 eV and work of separation 0.51 J/m², with a bare ionisation energy of 6.98 eV for Bi₂MoO₆ and Bi–N nearest across (its joined cell's furthest atom, of K, moved 0.83 Å)", "another pair of endings ties with the first, in this ranking or in the potential's alone, so its values could have come first"], "bonding": "shortest distance across 2.37 Å (Bi–N, the film's atom first); contacts within 1.17 times their covalent radii and 0.7 Å of both atoms' shortest: Bi–N 2.1 per nm² at 2.37–2.48 Å, O–K 7.4 per nm² at 2.66–3.10 Å", "structure": {"cell_A": [[5.503, 0.0, 0.0], [0.0, 17.136, 0.0], [0.0, 0.0, 53.76]], "symbols": "N K K N N N N N N K K N N N N N N K K N N N N N N K K N N N N N N K K N N N N N N K K N N N N N N K K N N N N N N K K N N N N N N K K N N N N N N K K N N N N N N K K N N N N N N K K N N N N N N K K N N N N N N K K N N N N N O O Bi O Bi O O Mo Mo O O O O Bi O O Bi O O Bi O O Bi O O O O Mo Mo O O Bi O Bi O O O O Bi O Bi O O Mo Mo O O O O Bi O O Bi O O Bi O O Bi O O O O Mo Mo O O Bi O Bi O O O O Bi O Bi O O Mo Mo O O O O Bi O O Bi O O Bi O O Bi O O O O Mo Mo O O Bi O Bi O O O O Bi O Bi O O Mo Mo O O O O Bi O O Bi O O Bi O O Bi O O O O Mo Mo O O Bi O Bi O O", "substrate_atoms": 112, "positions_from_the_learned_potential_A": [[0.66, 6.43, 7.04], [2.35, 17.06, 7.6], [2.35, 4.36, 7.6], [5.17, 6.43, 7.65], [5.14, 2.14, 7.64], [5.13, 0.97, 7.64], [5.14, 3.32, 7.63], [4.17, 6.43, 8.28], [2.66, 2.14, 9.43], [4.56, 4.3, 10.28], [4.55, 17.13, 10.28], [1.78, 2.14, 10.22], [1.81, 6.42, 10.29], [1.81, 5.25, 10.29], [1.8, 7.6, 10.28], [0.9, 2.14, 11.0], [4.92, 6.43, 12.24], [1.25, -0.0, 12.99], [1.25, 4.28, 12.99], [4.0, 6.43, 12.99], [4.0, 2.14, 12.99], [4.0, 0.96, 12.99], [4.0, 3.32, 12.99], [3.08, 6.43, 13.73], [1.59, 2.14, 14.93], [3.42, 4.28, 15.68], [3.42, -0.0, 15.68], [0.67, 2.14, 15.68], [0.67, 6.43, 15.68], [0.67, 5.24, 15.68], [0.67, 7.61, 15.68], [5.25, 2.14, 16.42], [3.76, 6.43, 17.62], [0.08, -0.0, 18.36], [0.08, 4.28, 18.36], [2.84, 6.43, 18.36], [2.84, 2.14, 18.36], [2.84, 0.96, 18.36], [2.84, 3.32, 18.36], [1.92, 6.43, 19.11], [0.43, 2.16, 20.32], [2.27, 4.23, 21.19], [2.27, 0.03, 21.07], [5.03, 2.16, 21.07], [4.99, 6.41, 21.02], [5.01, 5.24, 21.01], [4.97, 7.59, 21.02], [4.12, 2.16, 21.81], [2.61, 6.42, 23.03], [4.51, 0.05, 23.69], [4.22, 4.27, 24.76], [1.65, 6.45, 23.7], [1.68, 2.13, 23.79], [1.77, 0.96, 23.71], [1.6, 3.3, 23.87], [0.68, 6.48, 24.37], [0.66, 14.99, 7.04], [2.35, 8.49, 7.6], [2.35, 12.93, 7.6], [5.17, 15.0, 7.65], [5.14, 10.71, 7.64], [5.13, 9.53, 7.64], [5.14, 11.89, 7.63], [4.17, 15.0, 8.28], [2.66, 10.71, 9.43], [4.56, 12.86, 10.28], [4.55, 8.56, 10.28], [1.78, 10.71, 10.22], [1.81, 14.99, 10.29], [1.81, 13.82, 10.29], [1.8, 16.17, 10.28], [0.9, 10.71, 11.0], [4.92, 14.99, 12.24], [1.25, 8.57, 12.99], [1.25, 12.85, 12.99], [4.0, 14.99, 12.99], [4.0, 10.71, 12.99], [4.0, 9.53, 12.99], [4.0, 11.89, 12.99], [3.08, 14.99, 13.73], [1.59, 10.71, 14.93], [3.42, 12.85, 15.68], [3.42, 8.57, 15.68], [0.67, 10.71, 15.68], [0.67, 14.99, 15.68], [0.67, 13.81, 15.68], [0.67, 16.18, 15.68], [5.25, 10.71, 16.42], [3.76, 14.99, 17.62], [0.08, 8.57, 18.36], [0.08, 12.85, 18.36], [2.84, 14.99, 18.36], [2.84, 10.71, 18.36], [2.84, 9.53, 18.36], [2.84, 11.89, 18.36], [1.92, 14.99, 19.11], [0.42, 10.72, 20.27], [2.28, 12.79, 21.19], [2.24, 8.58, 21.0], [5.01, 10.73, 21.01], [5.03, 14.98, 21.03], [5.04, 13.81, 21.01], [5.03, 16.16, 21.04], [4.1, 10.74, 21.75], [2.72, 14.95, 22.99], [4.41, 8.72, 23.64], [4.36, 12.89, 24.68], [1.71, 14.93, 23.57], [1.65, 10.72, 23.73], [1.52, 9.6, 23.42], [1.79, 11.85, 24.04], [0.69, 14.91, 24.17], [2.58, 3.87, 46.44], [2.08, 11.64, 46.72], [3.58, 14.75, 46.12], [5.33, 13.12, 46.22], [3.87, 6.26, 45.93], [0.45, 5.29, 45.37], [2.45, 7.82, 45.27], [1.16, 12.26, 45.43], [1.3, 3.65, 45.3], [4.93, 16.0, 45.15], [5.09, 7.83, 45.15], [2.33, 16.31, 45.22], [0.38, 2.29, 45.82], [3.77, 0.68, 44.49], [2.45, 13.45, 44.7], [0.75, 10.81, 44.47], [3.79, 9.45, 44.38], [2.24, 3.19, 43.8], [5.31, 13.18, 43.6], [1.11, 7.12, 43.75], [3.29, 5.65, 43.96], [5.07, 3.56, 43.54], [1.08, 15.68, 43.5], [3.36, 14.91, 42.76], [5.09, 0.24, 42.78], [2.36, 8.8, 42.77], [2.37, 0.31, 42.73], [3.87, 13.16, 42.6], [3.79, 4.33, 42.66], [5.09, 8.86, 42.66], [3.27, 11.45, 42.79], [1.14, 10.4, 41.93], [3.34, 2.92, 41.58], [1.13, 1.91, 41.7], [1.92, 5.19, 41.67], [1.87, 13.15, 41.5], [4.66, 5.32, 41.47], [4.61, 13.2, 40.99], [3.86, 16.58, 41.07], [0.55, 15.52, 40.98], [3.92, 8.09, 40.86], [0.65, 7.17, 40.25], [2.38, 9.68, 40.14], [1.07, 13.95, 40.14], [1.07, 5.38, 40.12], [5.06, 1.08, 40.13], [5.13, 9.71, 40.04], [2.31, 1.11, 40.03], [0.55, 3.62, 39.84], [3.85, 2.7, 39.29], [2.43, 14.58, 39.21], [0.64, 12.45, 39.14], [3.92, 11.35, 39.08], [2.43, 5.42, 38.99], [5.18, 14.82, 38.58], [1.17, 8.88, 38.49], [3.39, 7.79, 38.43], [5.18, 5.66, 38.37], [1.11, 0.39, 38.27], [3.3, 16.62, 37.74], [5.06, 1.99, 37.54], [2.38, 10.53, 37.54], [2.31, 2.02, 37.44], [3.82, 14.86, 37.45], [3.82, 6.29, 37.43], [5.13, 10.57, 37.43], [3.4, 13.07, 37.31], [1.16, 12.15, 36.71], [3.3, 4.72, 36.59], [1.1, 3.66, 36.5], [1.89, 6.95, 36.49], [1.88, 14.92, 36.31], [4.64, 7.08, 36.07], [4.64, 15.05, 35.89], [3.86, 1.2, 35.88], [0.55, 0.14, 35.78], [3.92, 9.85, 35.66], [0.65, 8.93, 35.06], [2.38, 11.44, 34.94], [1.07, 15.71, 34.94], [1.07, 7.14, 34.93], [5.06, 2.84, 34.93], [5.13, 11.47, 34.84], [2.31, 2.87, 34.84], [0.55, 5.38, 34.64], [3.85, 4.46, 34.1], [2.43, 16.34, 34.01], [0.64, 14.21, 33.94], [3.92, 13.11, 33.89], [2.43, 7.18, 33.8], [5.18, 16.58, 33.38], [1.17, 10.64, 33.29], [3.39, 9.55, 33.24], [5.18, 7.42, 33.17], [1.11, 2.15, 33.08], [3.3, 1.24, 32.54], [5.06, 3.75, 32.34], [2.38, 12.29, 32.34], [2.31, 3.78, 32.25], [3.82, 16.62, 32.26], [3.82, 8.05, 32.24], [5.13, 12.33, 32.23], [3.4, 14.83, 32.12], [1.21, 13.95, 31.56], [3.26, 6.52, 31.39], [1.09, 5.4, 31.32], [1.94, 8.85, 31.23], [1.88, 16.65, 31.1], [4.66, 8.88, 30.91], [4.65, 16.83, 30.7], [3.86, 2.93, 30.71], [0.62, 1.94, 30.72], [3.93, 11.64, 30.47], [0.52, 10.7, 29.69], [2.35, 13.23, 29.69], [1.07, 0.42, 29.79], [0.99, 8.9, 29.74], [5.06, 4.55, 29.68], [5.07, 13.26, 29.58], [2.3, 4.58, 29.62], [0.58, 7.09, 29.6], [3.88, 6.25, 28.88], [2.42, 1.02, 28.87], [0.6, 16.11, 28.67], [3.88, 14.88, 28.61], [2.2, 8.87, 28.45], [5.13, 1.49, 28.46], [1.11, 12.55, 28.01], [3.27, 11.28, 27.8], [4.93, 8.77, 28.1], [1.09, 4.09, 27.89], [2.98, 2.83, 26.94], [5.18, 5.72, 27.18], [2.36, 14.2, 27.08], [2.35, 5.75, 27.12], [4.03, 1.41, 27.04], [3.94, 9.81, 27.01], [5.18, 14.2, 27.02], [3.45, 16.86, 26.7], [1.08, 15.77, 26.53], [3.01, 8.75, 25.92], [1.05, 7.32, 26.6], [5.11, 10.48, 25.91], [5.09, 1.71, 25.69]], "relaxed_positions_A": [[0.66, 6.43, 7.04], [2.35, 17.06, 7.6], [2.35, 4.36, 7.6], [5.17, 6.43, 7.65], [5.14, 2.14, 7.64], [5.13, 0.97, 7.64], [5.14, 3.32, 7.63], [4.17, 6.43, 8.28], [2.66, 2.14, 9.43], [4.56, 4.3, 10.28], [4.55, 17.13, 10.28], [1.78, 2.14, 10.22], [1.81, 6.42, 10.29], [1.81, 5.25, 10.29], [1.8, 7.6, 10.28], [0.9, 2.14, 11.0], [4.92, 6.43, 12.24], [1.25, 0.0, 12.99], [1.25, 4.28, 12.99], [4.0, 6.43, 12.99], [4.0, 2.14, 12.99], [4.0, 0.96, 12.99], [4.0, 3.32, 12.99], [3.08, 6.43, 13.73], [1.59, 2.14, 14.93], [3.42, 4.28, 15.68], [3.42, 0.0, 15.68], [0.67, 2.14, 15.68], [0.67, 6.43, 15.68], [0.67, 5.24, 15.68], [0.67, 7.61, 15.68], [5.25, 2.14, 16.42], [3.76, 6.43, 17.62], [0.08, 0.0, 18.36], [0.08, 4.28, 18.36], [2.84, 6.43, 18.36], [2.84, 2.14, 18.36], [2.84, 0.96, 18.36], [2.84, 3.32, 18.36], [1.92, 6.43, 19.11], [0.43, 2.15, 20.35], [2.29, 4.21, 21.11], [2.29, 0.03, 21.02], [5.03, 2.16, 21.11], [5.0, 6.41, 21.06], [5.02, 5.24, 21.08], [4.98, 7.59, 21.05], [4.13, 2.17, 21.87], [2.57, 6.38, 23.0], [4.53, 0.02, 23.63], [4.3, 4.14, 24.47], [1.62, 6.41, 23.66], [1.7, 2.07, 23.8], [1.8, 0.89, 23.77], [1.6, 3.24, 23.83], [0.64, 6.42, 24.33], [0.66, 14.99, 7.04], [2.35, 8.49, 7.6], [2.35, 12.93, 7.6], [5.17, 15.0, 7.65], [5.14, 10.71, 7.64], [5.13, 9.53, 7.64], [5.14, 11.89, 7.63], [4.17, 15.0, 8.28], [2.66, 10.71, 9.43], [4.56, 12.86, 10.28], [4.55, 8.56, 10.28], [1.78, 10.71, 10.22], [1.81, 14.99, 10.29], [1.81, 13.82, 10.29], [1.8, 16.17, 10.28], [0.9, 10.71, 11.0], [4.92, 14.99, 12.24], [1.25, 8.57, 12.99], [1.25, 12.85, 12.99], [4.0, 14.99, 12.99], [4.0, 10.71, 12.99], [4.0, 9.53, 12.99], [4.0, 11.89, 12.99], [3.08, 14.99, 13.73], [1.59, 10.71, 14.93], [3.42, 12.85, 15.68], [3.42, 8.57, 15.68], [0.67, 10.71, 15.68], [0.67, 14.99, 15.68], [0.67, 13.81, 15.68], [0.67, 16.18, 15.68], [5.25, 10.71, 16.42], [3.76, 14.99, 17.62], [0.08, 8.57, 18.36], [0.08, 12.85, 18.36], [2.84, 14.99, 18.36], [2.84, 10.71, 18.36], [2.84, 9.53, 18.36], [2.84, 11.89, 18.36], [1.92, 14.99, 19.11], [0.41, 10.73, 20.29], [2.3, 12.78, 21.11], [2.24, 8.59, 20.96], [5.02, 10.75, 21.05], [5.05, 14.97, 21.05], [5.07, 13.8, 21.06], [5.04, 16.15, 21.04], [4.12, 10.77, 21.81], [2.74, 14.92, 22.97], [4.37, 8.71, 23.61], [4.47, 12.77, 24.37], [1.74, 14.91, 23.56], [1.66, 10.67, 23.74], [1.51, 9.54, 23.44], [1.82, 11.79, 24.04], [0.72, 14.89, 24.16], [2.51, 3.89, 46.39], [2.01, 11.66, 46.67], [3.51, 14.77, 46.06], [5.26, 13.14, 46.16], [3.8, 6.28, 45.87], [0.38, 5.31, 45.31], [2.38, 7.84, 45.21], [1.09, 12.28, 45.37], [1.23, 3.67, 45.24], [4.86, 16.02, 45.1], [5.02, 7.86, 45.1], [2.26, 16.33, 45.16], [0.31, 2.31, 45.76], [3.7, 0.71, 44.43], [2.38, 13.47, 44.64], [0.68, 10.83, 44.41], [3.72, 9.47, 44.33], [2.17, 3.21, 43.74], [5.24, 13.2, 43.54], [1.04, 7.15, 43.7], [3.22, 5.67, 43.9], [5.0, 3.59, 43.49], [1.01, 15.71, 43.44], [3.29, 14.93, 42.7], [5.02, 0.26, 42.73], [2.29, 8.82, 42.71], [2.3, 0.33, 42.67], [3.8, 13.18, 42.54], [3.72, 4.35, 42.6], [5.02, 8.89, 42.6], [3.2, 11.47, 42.74], [1.07, 10.42, 41.88], [3.27, 2.94, 41.53], [1.06, 1.94, 41.64], [1.85, 5.21, 41.61], [1.8, 13.17, 41.44], [4.59, 5.35, 41.42], [4.54, 13.22, 40.94], [3.79, 16.6, 41.02], [0.48, 15.54, 40.92], [3.85, 8.11, 40.8], [0.58, 7.19, 40.2], [2.31, 9.7, 40.08], [1.0, 13.97, 40.08], [1.0, 5.4, 40.06], [4.99, 1.1, 40.07], [5.06, 9.73, 39.98], [2.24, 1.13, 39.98], [0.48, 3.64, 39.78], [3.78, 2.73, 39.23], [2.36, 14.6, 39.15], [0.57, 12.47, 39.08], [3.85, 11.37, 39.03], [2.36, 5.44, 38.94], [5.11, 14.84, 38.52], [1.1, 8.9, 38.43], [3.32, 7.81, 38.38], [5.11, 5.68, 38.31], [1.04, 0.41, 38.22], [3.23, 16.64, 37.68], [4.99, 2.01, 37.48], [2.31, 10.55, 37.48], [2.24, 2.05, 37.39], [3.75, 14.88, 37.4], [3.75, 6.31, 37.38], [5.06, 10.59, 37.37], [3.33, 13.09, 37.26], [1.09, 12.17, 36.65], [3.23, 4.75, 36.53], [1.03, 3.68, 36.44], [1.82, 6.97, 36.43], [1.81, 14.95, 36.25], [4.57, 7.1, 36.01], [4.57, 15.08, 35.83], [3.79, 1.23, 35.82], [0.48, 0.16, 35.73], [3.85, 9.87, 35.61], [0.58, 8.95, 35.0], [2.31, 11.46, 34.89], [1.0, 15.73, 34.89], [1.0, 7.16, 34.87], [4.99, 2.86, 34.88], [5.06, 11.49, 34.79], [2.24, 2.89, 34.78], [0.48, 5.4, 34.58], [3.78, 4.49, 34.04], [2.36, 16.36, 33.96], [0.57, 14.23, 33.89], [3.85, 13.13, 33.83], [2.36, 7.2, 33.74], [5.11, 16.6, 33.33], [1.1, 10.66, 33.23], [3.32, 9.57, 33.18], [5.11, 7.44, 33.11], [1.04, 2.17, 33.02], [3.23, 1.27, 32.49], [4.99, 3.77, 32.28], [2.31, 12.31, 32.29], [2.24, 3.81, 32.19], [3.75, 16.64, 32.2], [3.75, 8.07, 32.18], [5.06, 12.35, 32.18], [3.33, 14.85, 32.06], [1.15, 13.96, 31.47], [3.19, 6.52, 31.36], [1.05, 5.42, 31.23], [1.84, 8.84, 31.22], [1.8, 16.68, 31.06], [4.57, 8.88, 30.84], [4.57, 16.86, 30.66], [3.81, 2.96, 30.64], [0.55, 1.96, 30.66], [3.88, 11.66, 30.4], [0.47, 10.71, 29.67], [2.29, 13.25, 29.63], [1.02, 0.45, 29.73], [0.96, 8.92, 29.69], [5.0, 4.57, 29.61], [5.03, 13.29, 29.52], [2.24, 4.6, 29.55], [0.55, 7.11, 29.53], [3.84, 6.29, 28.81], [2.39, 1.04, 28.85], [0.55, 16.14, 28.62], [3.84, 14.91, 28.54], [2.24, 8.92, 28.47], [5.09, 1.51, 28.38], [1.06, 12.59, 27.93], [3.24, 11.32, 27.77], [4.94, 8.82, 28.04], [1.04, 4.11, 27.81], [2.91, 2.84, 26.91], [5.12, 5.76, 27.11], [2.3, 14.23, 27.05], [2.29, 5.79, 27.08], [3.96, 1.41, 26.99], [3.91, 9.85, 26.97], [5.13, 14.23, 26.96], [3.38, 16.85, 26.69], [1.04, 15.8, 26.45], [2.97, 8.77, 25.92], [1.0, 7.33, 26.49], [5.05, 10.51, 25.84], [5.0, 1.7, 25.63]], "largest_force_eV_per_A": 0.074}, "notes_on_the_results": {"warnings": ["Bi₂MoO₆'s bare levels, and so the dipole, are those of its partly filled plane, and may be far from a real surface's. So may the line-up, where the crystals hardly bond."]}, "run_times": ["structure search with the learned potential PET-MAD and D3 (256 atoms): 1,896 s on 16 vCPUs (AMD EPYC).", "r²SCAN+rVV10 potentials and edges of a bulk crystal in our DFT code, 2 runs (8 to 36 atoms): 4 to 11 s each on 16 vCPUs (AMD EPYC).", "HSE06 band edges of a bulk crystal in our DFT code (8 atoms): 11 s on 16 vCPUs (AMD EPYC).", "HSE06 band edges of a bulk crystal in our DFT code (36 atoms): 47 s on 60 vCPUs (AMD EPYC).", "r²SCAN+rVV10 relaxation of a slab in our DFT code, 5 runs (112 to 256 atoms): 110 to 2,301 s each on 16 vCPUs (AMD EPYC).", "r²SCAN+rVV10 single point of a slab in our DFT code, 5 runs (112 to 256 atoms): 43 to 417 s each on 16 vCPUs (AMD EPYC)."]}